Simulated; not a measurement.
{"material": "P4/nmm LaSF(001) on Pnma YCuS₂(100)", "family": "junctions of semiconductors and insulators", "design": {"substrate": "YCuS2", "film": "LaSF", "fit": 1}, "method": "One abrupt interface between two stoichiometric slabs in vacuum, at 0 K, with the film strained to the substrate. Indices are on the axes of each space group's standard setting. Each crystal was relaxed beforehand in r²SCAN+rVV10 in VASP. The learned potential PET-MAD ranked its faces and endings, and with D3 chose the arrangement, and but for magnetic metals and some other magnets set the film's thinning and inner displacements and each slab's far face, which DFT holds as they are. r²SCAN+rVV10 in our DFT code (PAW, 480 eV, dipole correction) relaxed up to 6 Å on each side of the interface, and the same atoms of each slab alone, for up to three pairs of endings. The values are those of the pair with the highest work of separation less the cost of its two cuts, which is the potential's less what the bare slabs gain in DFT. Band edges are those of the unstrained bulk crystals in HSE06, plus any spin–orbit shift from r²SCAN in VASP, lined up by the atoms' potentials in each slab's middle, and followed to the interface along any field there.", "check_against_measurements": {"summary": "The valence offsets were compared with published measurements on 103 pairs, whatever face was measured, and the conduction offsets on 40, many of them derived from measured gaps. They were 0.91 and 0.93 eV off (root mean square). Half of the valence offsets were within 0.38 eV, but 19 missed by over 1 eV, and the worst by 3.9 eV. Sorted afterwards, those with a face that is said to be made neutral by a partly filled plane, or with a warning of a field, did no better than predicting no change, and those with a gap of over 6 eV were about 1.2 eV off. The work and the dipole are unchecked. About a fifth of the library was added after this comparison: most of its magnets, ordered alloys and semimetals, every crystal of over 24 atoms, and those with Pr, Nd or a noble gas.", "properties": {"valence offset": {"bar": "missed, with a mean error in a change of 0.92 eV, against a bar of 0.35 and 1.76 for predicting no change", "least_change_taken_as_resolved": "0.95 eV"}, "conduction offset": {"bar": "missed, with a mean error in a change of 0.70 eV, against a bar of 0.35 and 1.42 for predicting no change", "least_change_taken_as_resolved": "0.95 eV"}}}, "warnings": ["Nothing tests how far the two crystals would react in time, or whether this interface could be grown. Other faces, endings or oxygen contents can give very different values."], "substrate": {"formula": "YCuS2", "space_group": "Pnma", "lattice_lengths_A": [13.398, 3.93, 6.229], "face": "(100)", "cells_in_the_ending": 1, "outer_planes_before_relaxing": "S, Y at 0.9 Å, CuS at 2.2 Å", "on_the_relaxed_bare_face": "each element's outermost atom lies at a depth of 0.0 Å for S, 1.0 Å for Y and 2.1 Å for Cu", "hse06_gap_eV": 2.65, "r2scan_rvv10_gap_without_spin_orbit_coupling_eV": 1.89, "spin_orbit_coupling_included": true, "bare_ionisation_energy_eV": 6.22, "bare_electron_affinity_eV": 3.57}, "film": {"formula": "LaSF", "space_group": "P4/nmm", "lattice_lengths_A": [4.039, 4.039, 6.932], "face": "(001)", "cells_in_the_ending": 1, "outer_planes_before_relaxing": "S, La at 0.8 Å, F₂ at 2.4 Å", "on_the_relaxed_bare_face": "each element's outermost atom lies at a depth of 0.0 Å for S, 0.9 Å for La and 2.5 Å for F", "note": "The lattice lengths are the unstrained crystal's, and the bare levels the strained film's.", "hse06_gap_eV": 2.35, "r2scan_rvv10_gap_without_spin_orbit_coupling_eV": 1.82, "spin_orbit_coupling_included": true, "bare_ionisation_energy_eV": 6.99, "bare_electron_affinity_eV": 4.63}, "fit": "3 cells of LaSF(001) on 2 of YCuS₂(100), with [100] along [010], in 49.0 Å² and 102 atoms; the film is strained by +2.8% and −2.7% in the plane and +0.0% along its normal", "values": {"valence_offset_eV": -1.08, "conduction_offset_eV": -1.37, "work_of_separation_J_per_m2": 0.85, "shortest_distance_across_A": 2.78, "interface_dipole_eV": -0.31, "alignment": "staggered (type II), with the lower conduction edge in LaSF and the higher valence edge in YCuS₂"}, "standard_errors": {}, "definitions": {"valence_offset_eV": "The film's valence edge less the substrate's.", "conduction_offset_eV": "The film's conduction edge less the substrate's.", "work_of_separation_J_per_m2": "The energy to part the interface into two relaxed slabs, with the film still strained.", "shortest_distance_across_A": "The shortest distance between an atom of the substrate and one of the film.", "interface_dipole_eV": "How far joining raises the film's levels against the substrate's, from where a common vacuum level puts them."}, "search": ["the learned potential PET-MAD, with D3's dispersion, relaxed 32 placings, and has a work of separation of 0.90 J/m² for this one", "YCuS₂ ends, before relaxing and in one cell of its face, in S, Y at 0.9 Å, CuS at 2.2 Å", "LaSF ends, before relaxing and in one cell of its face, in S, La at 0.8 Å, F₂ at 2.4 Å"], "other_endings": [], "bonding": "shortest distance across 2.78 Å (S–Y, the film's atom first); contacts within 1.17 times their covalent radii and 0.7 Å of both atoms' shortest: S–Y 4.1 per nm² at 2.78–2.84 Å, La–S 4.1 per nm² at 2.88 Å", "structure": {"cell_A": [[3.93, 0.0, 0.0], [0.0, 12.458, 0.0], [0.0, 0.0, 53.76]], "symbols": "S Y Cu S S Cu Y S S Y Cu S S Cu Y S S Y Cu S S Cu Y S S Y Cu S S Cu Y S S Y Cu S S Cu Y S S Y Cu S S Cu Y S S La F F La S S La F F La S S La F F La S S La F F La S S La F F La S S La F F La S S La F F La S S La F F La S S La F F La S", "substrate_atoms": 48, "positions_from_the_learned_potential_A": [[2.95, 4.71, 7.05], [0.99, 12.27, 8.11], [2.96, 3.86, 9.16], [2.95, 1.51, 9.26], [0.98, 4.64, 10.37], [0.98, 2.31, 10.39], [2.95, 6.21, 11.59], [0.98, 1.49, 12.53], [2.95, 4.61, 13.76], [0.98, 3.09, 14.7], [2.95, 5.46, 15.87], [2.95, 1.57, 15.98], [0.98, 4.66, 17.01], [0.98, 0.77, 17.11], [2.95, 3.14, 18.29], [0.98, 1.62, 19.23], [2.95, 4.74, 20.46], [0.98, 12.45, 21.4], [2.94, 3.86, 22.52], [2.95, 1.52, 22.58], [0.98, 4.67, 23.59], [0.99, 2.37, 23.51], [2.94, 5.96, 25.03], [0.98, 1.9, 25.7], [2.95, 10.94, 7.05], [0.99, 6.04, 8.11], [2.96, 10.09, 9.16], [2.95, 7.74, 9.26], [0.98, 10.87, 10.37], [0.98, 8.54, 10.39], [2.95, 12.44, 11.59], [0.98, 7.72, 12.53], [2.95, 10.84, 13.76], [0.98, 9.32, 14.7], [2.95, 11.69, 15.87], [2.95, 7.8, 15.98], [0.98, 10.89, 17.01], [0.98, 7.0, 17.11], [2.95, 9.37, 18.29], [0.98, 7.85, 19.23], [2.95, 10.97, 20.46], [0.98, 6.31, 21.4], [2.96, 10.13, 22.64], [2.95, 7.77, 22.73], [0.98, 10.98, 23.86], [0.99, 8.6, 23.83], [2.94, 0.24, 25.05], [0.98, 7.49, 25.85], [0.98, 6.73, 46.71], [2.94, 4.65, 45.82], [2.95, 6.73, 44.17], [0.98, 4.65, 44.22], [0.98, 6.73, 42.59], [2.94, 4.66, 41.77], [0.98, 6.73, 39.66], [2.94, 4.66, 38.85], [2.94, 6.73, 37.24], [0.98, 4.66, 37.26], [0.98, 6.73, 35.66], [2.94, 4.66, 34.84], [0.98, 6.73, 32.73], [2.94, 4.66, 31.86], [2.94, 6.67, 30.24], [0.98, 4.62, 30.21], [0.98, 6.83, 28.65], [2.94, 4.73, 27.54], [0.98, 2.58, 46.71], [2.94, 0.5, 45.82], [2.95, 2.57, 44.17], [0.98, 0.5, 44.22], [0.98, 2.58, 42.59], [2.94, 0.5, 41.77], [0.98, 2.58, 39.66], [2.94, 0.5, 38.85], [2.94, 2.58, 37.24], [0.98, 0.5, 37.26], [0.98, 2.58, 35.66], [2.94, 0.5, 34.84], [0.98, 2.58, 32.73], [2.95, 0.53, 31.94], [2.94, 2.6, 30.08], [0.98, 0.56, 30.31], [0.98, 2.55, 28.51], [2.94, 0.25, 27.83], [0.98, 10.88, 46.71], [2.94, 8.8, 45.82], [2.95, 10.88, 44.17], [0.98, 8.8, 44.22], [0.98, 10.88, 42.59], [2.94, 8.81, 41.77], [0.98, 10.88, 39.66], [2.94, 8.81, 38.85], [2.94, 10.88, 37.24], [0.98, 8.81, 37.26], [0.98, 10.89, 35.66], [2.94, 8.81, 34.84], [0.98, 10.88, 32.73], [2.94, 8.79, 31.97], [2.94, 10.95, 30.46], [0.98, 8.77, 30.44], [0.98, 10.82, 28.93], [2.94, 8.97, 28.07]], "relaxed_positions_A": [[2.95, 4.71, 7.05], [0.99, 12.27, 8.11], [2.96, 3.86, 9.16], [2.95, 1.51, 9.26], [0.98, 4.64, 10.37], [0.98, 2.31, 10.39], [2.95, 6.21, 11.59], [0.98, 1.49, 12.53], [2.95, 4.61, 13.76], [0.98, 3.09, 14.7], [2.95, 5.46, 15.87], [2.95, 1.57, 15.98], [0.98, 4.66, 17.01], [0.98, 0.77, 17.11], [2.95, 3.14, 18.29], [0.98, 1.62, 19.23], [2.95, 4.74, 20.46], [0.98, 12.45, 21.4], [2.95, 3.89, 22.54], [2.95, 1.55, 22.56], [0.98, 4.69, 23.61], [0.98, 2.39, 23.47], [2.95, 6.02, 25.01], [0.98, 1.94, 25.68], [2.95, 10.94, 7.05], [0.99, 6.04, 8.11], [2.96, 10.09, 9.16], [2.95, 7.74, 9.26], [0.98, 10.87, 10.37], [0.98, 8.54, 10.39], [2.95, 12.44, 11.59], [0.98, 7.72, 12.53], [2.95, 10.84, 13.76], [0.98, 9.32, 14.7], [2.95, 11.69, 15.87], [2.95, 7.8, 15.98], [0.98, 10.89, 17.01], [0.98, 7.0, 17.11], [2.95, 9.37, 18.29], [0.98, 7.85, 19.23], [2.95, 10.97, 20.46], [0.98, 6.29, 21.39], [2.95, 10.15, 22.64], [2.95, 7.79, 22.72], [0.98, 11.0, 23.88], [0.98, 8.62, 23.8], [2.95, 0.29, 25.04], [0.98, 7.53, 25.85], [0.98, 6.74, 46.69], [2.95, 4.66, 45.79], [2.95, 6.74, 44.15], [0.98, 4.67, 44.2], [0.98, 6.74, 42.57], [2.95, 4.67, 41.75], [0.98, 6.75, 39.64], [2.94, 4.67, 38.82], [2.95, 6.75, 37.22], [0.98, 4.67, 37.24], [0.98, 6.75, 35.63], [2.95, 4.67, 34.82], [0.98, 6.75, 32.71], [2.94, 4.67, 31.83], [2.94, 6.67, 30.23], [0.98, 4.64, 30.2], [0.98, 6.83, 28.64], [2.95, 4.74, 27.54], [0.98, 2.59, 46.69], [2.95, 0.51, 45.79], [2.95, 2.59, 44.15], [0.98, 0.51, 44.2], [0.98, 2.59, 42.57], [2.95, 0.52, 41.75], [0.98, 2.59, 39.64], [2.94, 0.52, 38.82], [2.95, 2.59, 37.22], [0.98, 0.52, 37.24], [0.98, 2.59, 35.63], [2.95, 0.52, 34.82], [0.98, 2.59, 32.71], [2.94, 0.55, 31.91], [2.94, 2.62, 30.06], [0.98, 0.58, 30.3], [0.98, 2.57, 28.5], [2.95, 0.27, 27.83], [0.98, 10.9, 46.69], [2.95, 8.82, 45.79], [2.95, 10.89, 44.15], [0.98, 8.82, 44.2], [0.98, 10.9, 42.57], [2.95, 8.82, 41.75], [0.98, 10.9, 39.64], [2.94, 8.82, 38.82], [2.95, 10.9, 37.22], [0.98, 8.82, 37.24], [0.98, 10.9, 35.63], [2.95, 8.82, 34.82], [0.98, 10.9, 32.71], [2.95, 8.8, 31.92], [2.95, 10.97, 30.44], [0.98, 8.78, 30.44], [0.98, 10.85, 28.93], [2.95, 8.97, 28.1]], "largest_force_eV_per_A": 0.013}, "run_times": ["structure search with the learned potential PET-MAD and D3 (102 atoms): 97 s on 16 vCPUs (AMD EPYC).", "r²SCAN+rVV10 potentials and edges of a bulk crystal in our DFT code, 2 runs (6 to 16 atoms): 5 to 9 s each on 16 vCPUs (AMD EPYC, Intel Xeon).", "HSE06 band edges of a bulk crystal in our DFT code, 2 runs (6 to 16 atoms): 10 to 19 s each on 16 vCPUs (AMD EPYC, Intel Xeon).", "r²SCAN+rVV10 relaxation of a slab in our DFT code, 3 runs (48 to 102 atoms): 61 to 317 s each on 16 vCPUs (AMD EPYC, Intel Xeon).", "r²SCAN+rVV10 single point of a slab in our DFT code, 3 runs (48 to 102 atoms): 20 to 95 s each on 16 vCPUs (AMD EPYC, Intel Xeon)."]}